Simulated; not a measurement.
{"material": "Pm-3n Nb₃Au(111) on P-3m1 Ge₂Sb₂Te₅(0001)", "family": "metals on semiconductors and insulators", "design": {"substrate": "Ge2Sb2Te5", "film": "Nb3Au", "fit": 1}, "method": "One abrupt interface between two stoichiometric slabs in vacuum, at 0 K, with the film strained to the substrate. Indices are on the axes of each space group's standard setting. Each crystal was relaxed beforehand in r²SCAN+rVV10 in VASP. The learned potential PET-MAD ranked its faces and endings, and with D3 chose the arrangement, and but for magnetic metals and some other magnets set the film's thinning and inner displacements and each slab's far face, which DFT holds as they are. r²SCAN+rVV10 in our DFT code (PAW, 480 eV, dipole correction) relaxed up to 6 Å on each side of the interface, and the same atoms of each slab alone, for up to three pairs of endings. The values are those of the pair with the highest work of separation less the cost of its two cuts, which is the potential's less what the bare slabs gain in DFT. Band edges are those of the unstrained bulk crystals in HSE06, plus any spin–orbit shift from r²SCAN in VASP, lined up by the atoms' potentials in each slab's middle, and followed to the interface along any field there.", "check_against_measurements": {"summary": "The barriers were compared with published measurements on 249 pairs, whatever face was measured and with a pair's two barriers related by its measured gap, and were 0.45 eV off for electrons and 0.53 for holes (root mean square), with the largest misses on wide gaps. Their differences between two substrates under one metal beat predicting none, though for electrons only narrowly without the gaps of over 5 eV, but those between two metals on one substrate didn't: they were 0.44 eV off against 0.38, though 70% of those measured at 0.2 eV or more had the right sign. The works were compared with those of 62 pairs, mostly from liquid drops on ceramics or glass and then raised by 28% (the median by which the solid metals' calculated surface energies exceed their liquids' measured surface tensions), and were 0.76 J/m² too high on average, most of all on nitrides, SiC and diamond, and their differences were worse than predicting none (1.04 against 0.54 J/m²). The dipole is unchecked. Where two metals' barriers were calculated to differ by 0.65 eV or more, the measured difference was typically a third of that, so a ranking of metals is the calculation's, and may not hold in real contacts. The 25 electron barriers that were calculated at 0.6 eV or less, with 1.5 eV or more for holes, were 0.5 eV too low on average. About a fifth of the library was added after this comparison: most of its magnets, ordered alloys and semimetals, every crystal of over 24 atoms, and those with Pr, Nd or a noble gas. Eleven electron barriers with those metals, seven of them Cr's, were then 0.77 eV off, or 0.43 without Cr on BN, which was 2.2 eV too low. Three more were stopped unfinished.", "properties": {"electron barrier": {"bar": "missed, with an error in a change of substrate of 0.63 eV, against a bar of 0.40 and 1.31 for predicting no change", "least_change_taken_as_resolved": "0.65 eV"}, "hole barrier": {"bar": "missed, with an error in a change of substrate of 0.80 eV, against a bar of 0.40 and 1.71 for predicting no change", "least_change_taken_as_resolved": "0.8 eV"}}, "failed": {"a barrier's change between two metals on one substrate": "an error of 0.44 eV, against a bar of 0.40 and 0.38 for predicting no change", "work of separation": "an error in a change of 1.04 J/m², against a bar of 0.45 and 0.54 for predicting no change"}}, "known_limit": "Against measurements of liquid metals on crystals with a gap, this method's works of separation did worse than predicting no change. They are those of ideal, clean faces, and can be many times the measured ones, above all on diamond, SiC and nitrides.", "warnings": ["Spin–orbit coupling may close or invert Ge₂Sb₂Te₅'s gap, which these edges don't allow for, so they may be out by a few tenths of an eV.", "Ge₂Sb₂Te₅ is a small ordered cell, which stands for a crystal whose mixed atoms are usually disordered. Its gap and band edges may differ from a random one's by a few tenths of an eV.", "Nothing tests how far the two crystals would react in time, or whether this interface could be grown. Other faces, endings or oxygen contents can give very different values."], "caution": "Some of these results are doubtful; see the notes after them.", "substrate": {"formula": "Ge2Sb2Te5", "space_group": "P-3m1", "lattice_lengths_A": [4.243, 4.243, 17.33], "face": "(0001)", "cells_in_the_ending": 1, "outer_planes_before_relaxing": "Te, Sb at 1.7 Å", "on_the_relaxed_bare_face": "each element's outermost atom lies at a depth of 0.0 Å for Te, 1.7 Å for Sb and 5.4 Å for Ge", "hse06_gap_eV": 0.33, "r2scan_rvv10_gap_without_spin_orbit_coupling_eV": 0.37, "spin_orbit_coupling_included": true, "bare_ionisation_energy_eV": 4.66, "bare_electron_affinity_eV": 4.33}, "film": {"formula": "Nb3Au", "space_group": "Pm-3n", "lattice_lengths_A": [5.203, 5.203, 5.203], "face": "(111)", "cells_in_the_ending": 1, "outer_planes_before_relaxing": "Nb₃, Au at 0.8 Å, Nb₃ at 1.5 Å, Au at 2.3 Å", "on_the_relaxed_bare_face": "each element's outermost atom lies at a depth of 0.0 Å for Nb and 0.4 Å for Au", "note": "The lattice lengths are the unstrained crystal's, and the bare levels the strained film's.", "bare_work_function_eV": 3.99}, "fit": "1 cell of Nb₃Au(111) on 3 of Ge₂Sb₂Te₅(0001), with [10-1] along [1-100], in 46.8 Å² and 86 atoms; the film is strained by −0.1% and −0.1% in the plane and +0.3% along its normal", "values": {"electron_barrier_eV": 0.47, "hole_barrier_eV": -0.13, "work_of_separation_J_per_m2": 2.72, "shortest_distance_across_A": 2.8, "interface_dipole_eV": -0.8}, "standard_errors": {"electron_barrier_eV": 0.2, "hole_barrier_eV": 0.2, "interface_dipole_eV": 0.2}, "definitions": {"electron_barrier_eV": "The substrate's conduction edge less the Fermi level.", "hole_barrier_eV": "The Fermi level less the substrate's valence edge.", "work_of_separation_J_per_m2": "The energy to part the interface into two relaxed slabs, with the film still strained.", "shortest_distance_across_A": "The shortest distance between an atom of the substrate and one of the film.", "interface_dipole_eV": "How far joining raises the film's levels against the substrate's, from where a common vacuum level puts them.", "standard_errors": "Rough allowances for tied endings, a field in a slab, charge in r²SCAN's bands or a semimetal's gap on the k-mesh. They aren't statistical, and leave out the method's own error."}, "search": ["the learned potential PET-MAD, with D3's dispersion, relaxed 32 placings of 2 pairs of endings, and has a work of separation of 2.88 J/m² for this one", "Ge₂Sb₂Te₅ ends, before relaxing and in one cell of its face, in Te, Sb at 1.7 Å", "Nb₃Au ends, before relaxing and in one cell of its face, in Nb₃, Au at 0.8 Å, Nb₃ at 1.5 Å, Au at 2.3 Å"], "other_endings": ["in the same DFT with Nb₃Au ending in Au, Nb₃ at 0.8 Å, Au at 1.5 Å, Nb₃ at 2.3 Å, which ranks 1.23 J/m² behind: electron barrier −0.13 eV, hole barrier 0.46 eV, dipole −0.09 eV and work of separation 1.49 J/m², with a bare work function of 4.12 eV for Nb₃Au and Au–Te nearest across (its joined cell's furthest atom, of Te, moved 0.30 Å; less sure, for charge in r²SCAN's own bands and a negative barrier)"], "bonding": "shortest distance across 2.80 Å (Nb–Te, the film's atom first); contacts within 1.17 times their covalent radii and 0.7 Å of both atoms' shortest: Nb–Te 25.7 per nm² at 2.80–2.90 Å, Nb–Sb 6.4 per nm² at 2.95–3.13 Å, Au–Te 4.3 per nm² at 3.17–3.20 Å", "structure": {"cell_A": [[0.0, 7.35, 0.0], [-6.365, -3.675, 0.0], [0.0, 0.0, 60.48]], "symbols": "Te Sb Te Ge Te Ge Te Sb Te Te Sb Te Ge Te Ge Te Sb Te Te Sb Te Ge Te Ge Te Sb Te Te Sb Te Ge Te Ge Te Sb Te Te Sb Te Ge Te Ge Te Sb Te Te Sb Te Ge Te Ge Te Sb Te Au Nb Nb Nb Au Nb Nb Nb Au Nb Nb Nb Au Nb Nb Nb Au Nb Nb Nb Au Nb Nb Nb Au Nb Nb Nb Au Nb Nb Nb", "substrate_atoms": 54, "positions_from_the_learned_potential_A": [[-2.12, 1.23, 7.8], [-4.24, 0.0, 9.51], [-4.24, 2.45, 11.52], [-2.12, 1.22, 13.18], [-4.24, -0.0, 14.9], [-4.24, 2.45, 16.62], [-2.12, 1.22, 18.28], [-4.24, -0.0, 20.31], [-4.24, 2.45, 22.01], [-2.12, 1.22, 25.12], [-4.24, -0.0, 26.82], [-4.24, 2.45, 28.85], [-2.12, 1.22, 30.51], [-4.24, -0.0, 32.23], [-4.24, 2.45, 33.95], [-2.15, 1.26, 35.48], [-3.61, 1.29, 37.98], [-4.32, 4.59, 40.36], [-4.24, -2.45, 7.8], [-6.36, -3.67, 9.51], [-6.36, -1.22, 11.52], [-4.24, -2.45, 13.18], [0.0, 0.0, 14.9], [0.0, 2.45, 16.62], [-4.24, -2.45, 18.28], [0.0, 0.0, 20.31], [0.0, 2.45, 22.01], [-4.24, -2.45, 25.12], [0.0, 0.0, 26.82], [0.0, 2.45, 28.85], [-4.24, -2.45, 30.51], [0.0, 0.0, 32.23], [0.0, 2.45, 33.95], [-4.28, -2.43, 35.61], [-5.71, 3.27, 37.42], [-5.52, 0.7, 40.52], [-6.36, 1.23, 7.8], [-2.12, 3.68, 9.51], [-2.12, -1.22, 11.52], [-6.36, 1.22, 13.18], [-2.12, 3.67, 14.9], [-2.12, 6.12, 16.62], [-6.36, 1.22, 18.28], [-2.12, 3.67, 20.31], [-2.12, 6.12, 22.01], [-6.36, 1.22, 25.12], [-2.12, 3.67, 26.82], [-2.12, 6.12, 28.85], [-6.36, 1.22, 30.51], [-2.12, 3.67, 32.23], [-2.12, 6.12, 33.95], [-0.1, 4.91, 35.57], [-1.57, 3.05, 39.14], [-1.85, -0.04, 40.45], [-1.82, 2.95, 52.68], [-2.35, 0.0, 52.0], [-4.1, 4.88, 52.0], [-5.36, 0.28, 52.0], [-6.06, 2.94, 51.49], [-3.41, 1.88, 50.66], [-1.93, 4.85, 50.66], [-0.1, 2.09, 50.66], [-3.94, -0.74, 49.74], [-4.47, 3.83, 49.23], [-6.08, 1.12, 49.23], [-1.26, 0.2, 49.23], [-1.81, 2.94, 48.45], [-5.56, -1.68, 47.64], [-3.94, 1.15, 47.65], [-2.3, 5.68, 47.64], [-6.05, 2.94, 46.94], [-0.23, 3.87, 46.2], [-1.81, 1.11, 46.19], [-3.4, 3.85, 46.19], [-3.94, -0.74, 45.48], [-1.32, 5.68, 44.67], [-6.07, -2.55, 44.64], [-4.43, 2.03, 44.64], [-1.8, 2.96, 43.91], [-2.41, 0.2, 43.24], [-3.91, 4.84, 43.19], [-5.5, 0.13, 43.27], [-6.07, 2.92, 42.58], [-3.35, 2.18, 41.6], [-1.78, 4.74, 41.59], [-0.29, 1.96, 41.61]], "relaxed_positions_A": [[-2.12, 1.23, 7.8], [-4.24, 0.0, 9.51], [-4.24, 2.45, 11.52], [-2.12, 1.22, 13.18], [-4.24, 0.0, 14.9], [-4.24, 2.45, 16.62], [-2.12, 1.22, 18.28], [-4.24, 0.0, 20.31], [-4.24, 2.45, 22.01], [-2.12, 1.22, 25.12], [-4.24, 0.0, 26.82], [-4.24, 2.45, 28.85], [-2.12, 1.22, 30.51], [-4.24, 0.0, 32.23], [-4.24, 2.45, 33.95], [-2.13, 1.25, 35.5], [-3.62, 1.25, 37.96], [-4.35, 4.5, 40.42], [-4.24, -2.45, 7.8], [-6.36, -3.67, 9.51], [-6.36, -1.22, 11.52], [-4.24, -2.45, 13.18], [0.0, 0.0, 14.9], [0.0, 2.45, 16.62], [-4.24, -2.45, 18.28], [0.0, 0.0, 20.31], [0.0, 2.45, 22.01], [-4.24, -2.45, 25.12], [0.0, 0.0, 26.82], [0.0, 2.45, 28.85], [-4.24, -2.45, 30.51], [0.0, 0.0, 32.23], [0.0, 2.45, 33.95], [-4.27, -2.43, 35.64], [-5.68, 3.25, 37.4], [-5.54, 0.71, 40.54], [-6.36, 1.23, 7.8], [-2.12, 3.68, 9.51], [-2.12, -1.22, 11.52], [-6.36, 1.22, 13.18], [-2.12, 3.67, 14.9], [-2.12, 6.12, 16.62], [-6.36, 1.22, 18.28], [-2.12, 3.67, 20.31], [-2.12, 6.12, 22.01], [-6.36, 1.22, 25.12], [-2.12, 3.67, 26.82], [-2.12, 6.12, 28.85], [-6.36, 1.22, 30.51], [-2.12, 3.67, 32.23], [-2.12, 6.12, 33.95], [-0.1, 4.9, 35.58], [-1.6, 2.97, 39.23], [-1.87, -0.06, 40.5], [-1.81, 2.94, 52.77], [-2.35, -0.01, 52.09], [-4.1, 4.87, 52.09], [-5.36, 0.26, 52.09], [-6.05, 2.93, 51.58], [-3.4, 1.87, 50.75], [-1.93, 4.84, 50.75], [-0.1, 2.08, 50.75], [-3.93, -0.75, 49.82], [-4.47, 3.82, 49.32], [-6.07, 1.11, 49.32], [-1.26, 0.18, 49.32], [-1.81, 2.93, 48.53], [-5.56, -1.69, 47.73], [-3.94, 1.13, 47.74], [-2.3, 5.67, 47.73], [-6.05, 2.93, 47.03], [-0.2, 3.86, 46.25], [-1.81, 1.08, 46.24], [-3.42, 3.86, 46.25], [-3.93, -0.74, 45.55], [-1.32, 5.66, 44.79], [-6.04, -2.54, 44.78], [-4.41, 1.99, 44.78], [-1.79, 2.94, 43.98], [-2.41, 0.13, 43.26], [-3.94, 4.87, 43.22], [-5.44, 0.14, 43.27], [-6.06, 2.93, 42.75], [-3.38, 2.12, 41.67], [-1.77, 4.72, 41.62], [-0.26, 1.95, 41.65]], "largest_force_eV_per_A": 0.045}, "notes_on_the_results": {"warnings": ["The Fermi level has reached r²SCAN's own valence band, whose carriers hold it back, so the barriers are less sure. The edges are read just behind the relaxed atoms.", "A negative barrier's size isn't reliable, since the edges were corrected after the charge had settled, and the k-mesh misses the band's extremum. It means that there is little or no barrier, and that the other is about the gap.", "The joined cell has rearranged, moving an atom of Te in Ge₂Sb₂Te₅ by 2.4 Å, and another search could end elsewhere.", "The crystals have begun to react or mix, and the values include that. These atoms have lost at least half of their shortest bonds to their own crystal, and are bonded to the other: 1 Sb of Ge₂Sb₂Te₅ (from Te to Nb)."]}, "run_times": ["structure search with the learned potential PET-MAD and D3 (86 atoms): 180 s on 16 vCPUs (AMD EPYC).", "r²SCAN+rVV10 potentials and edges of a bulk crystal in our DFT code (9 atoms): 9 s on 16 vCPUs (AMD EPYC).", "HSE06 band edges of a bulk crystal in our DFT code (9 atoms): 17 s on 16 vCPUs (AMD EPYC).", "r²SCAN+rVV10 relaxation of a slab in our DFT code, 5 runs (32 to 86 atoms): 51 to 2,710 s each on 16 vCPUs (AMD EPYC, Intel Xeon).", "r²SCAN+rVV10 single point of a slab in our DFT code, 5 runs (32 to 86 atoms): 64 to 468 s each on 16 vCPUs (AMD EPYC, Intel Xeon)."]}